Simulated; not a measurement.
{"reaction": "SnCl2 + Zn(C2H5)2 → Sn(C2H5)Cl + Zn(C2H5)Cl", "what": "Exchange of ligands in the gas: Cl on Sn changes places with C2H5 on the Zn of Zn(C2H5)2.", "about": "One reaction of two uncharged molecules in the gas. The first is a precursor for atomic layer or chemical vapour deposition, a fragment of one or the product of its earlier exchanges, and the other a co-reactant, etchant, by-product or radical that it may meet. Such reactions run where doses overlap, and are only analogues of those on a surface. The reaction was listed by rule, so the same pair may react faster in another way, and its molecules may never have been made. Each is taken as a monomer, though some, such as BH3 and many of Al's, dimerise. Formulas show which atoms are joined, and no multiple bonds.", "method": {"program": "PySCF 2.15.1, in Gaussian basis sets with density fitting. Elements beyond Kr have scalar-relativistic core potentials, and lighter ones no relativity.", "search": "The learned potential OrbMol-v2 searched each molecule's shapes, conformers and spins. It sought the path from random guesses with the bonds half made, and by drawing the free molecules together, and followed each saddle down on both sides. Isomers of one complex are taken to interconvert freely.", "structures": "The lowest few forms of each molecule and the lowest path's saddles were relaxed in ωB97X-D3(BJ), in def2-TZVP with def2-SVP on C and H. So were that path's intermediates, and the reactants' complex and the deepest one where the potential binds them by over 34 kJ/mol, in one whole spin. That functional also gave the harmonic vibrations (by finite differences), the dipoles, the Mayer bond orders and the Hirshfeld charges, whose free atoms are spherical, spin-restricted Hartree–Fock ones.", "energies": "Single points on those structures in def2-TZVPD, with no counterpoise correction. ωB97M-V is the main method, and each molecule has the spin that is lowest in it. Open shells are unrestricted, and so is a singlet saddle, pair's complex or molecule with a partly filled d shell, where ωB97X-D3(BJ) finds that lower. Those states were tested for stability only in that functional, from which the others start. The d⁰ molecules of Cr, Ru and Os were tested too, unless a doubt says otherwise, but are taken as open shells only where all four functionals prefer that by 8 kJ/mol or more, since exact exchange favours it. Other singlet molecules are restricted and untested. r²SCAN has no exact exchange, and usually puts barriers too low. Spin–orbit coupling is left out, but for the levels of free O, OH and halogen atoms, which are from separate first-order PBE0 runs in our DFT code.", "CCSD(T)": "On restricted Hartree–Fock orbitals with a frozen core, in def2-TZVPP, plus MP2's change on going to def2-QZVPP. It isn't extrapolated to a complete basis. Transition metals' outer s and p shells, and the d shells of Ga to Br and In to I, are correlated in these valence bases with no counterpoise correction, which overbinds their saddles and complexes (by up to 26 kJ/mol, or 39%, in a few tests in MP2).", "thermal_terms": "Ideal gases at 1 bar, of rigid rotors with unscaled harmonic vibrations, each in one conformer. The entropy of modes under about 100 cm⁻¹ is damped by Grimme's formula. All the methods share these terms.", "rates": "Transition-state theory from the free reactants over each saddle, with Eckart's tunnelling. That is in series with their meeting, as hard spheres 5 Å across, and with the products' parting, by detailed balance with such a meeting (or for a single product, with its falling apart at kT/h). They're forward rates, in the limit of high pressure, with any complex in a steady state. An error of 10 kJ/mol changes one eightfold at 300 °C. The shared entropies' error can be tenfold too, and isn't in the spread."}, "known_errors": ["Against measurements on small molecules, ωB97M-V missed three of our five marks. Its reaction enthalpies are off by 7 kJ/mol on average (8%) in 27 cases with no transition metal, which passed, and by 20 (24%) in 14 with one, which missed. Its 16 rates of abstraction are off threefold on average, which passed. Its 12 other rates are off twentyfold, and their changes between like cases by 106%, which missed. The worst are its only two of transition metals: Ti(NMe2)4 with NH3 is ten million times too slow, for no known reason, and Fe(CO)4 with H2, which changes spin, 20,000 times too fast. Its 20 activation energies are off by 7 kJ/mol (42%), which missed. In that order CCSD(T), which lacks that Ti case, is off by 6%, 16%, elevenfold, eightfold and 21%. Four more cases have no calculated rate. Nearly all the rates are of silanes and germanes, and none is of Mo, W, Ru, Rh or Ir, nor of an exchange between centres, a silylation, an addition to an oxo or a transfer of O.", "In 47 random cases with a rate, most of them small, a separate search from other random starts gave one over ten times higher in 1 (2%), by 300,000 times, and over ten times lower in 2.", "DFT refines only the potential's lowest saddle for a stage, unless that fails. "], "molecules": {"SnCl2": {"spin": "singlet", "reacting_bonds": ["Sn–Cl 2.35 Å, order 1.01"], "charges_e": ["Sn +0.49"], "dipole_D": 3.31, "symmetry_number": 2}, "Zn(C2H5)2": {"spin": "singlet", "reacting_bonds": ["Zn–C 1.96 Å, order 0.97"], "charges_e": ["Zn +0.48"], "dipole_D": 0.13, "symmetry_number": 2}, "Sn(C2H5)Cl": {"spin": "singlet", "reacting_bonds": ["Sn–C 2.17 Å, order 1.01"], "charges_e": ["Sn +0.41"], "dipole_D": 2.95, "symmetry_number": 1}, "Zn(C2H5)Cl": {"spin": "singlet", "reacting_bonds": ["Zn–Cl 2.11 Å, order 1.02"], "charges_e": ["Zn +0.50"], "dipole_D": 2.61, "symmetry_number": 1}}, "reaction_enthalpy_at_298_K_kJ_mol": {"ωB97M-V": -9.4, "PW6B95-D3(BJ)": -6.2, "PBE0-D3(BJ)": -8.1, "r²SCAN-D4": -3.4, "CCSD(T)": -10.3, "range": "6.9 kJ/mol, of values near zero", "signs": "agree"}, "of_which_zero_point_kJ_mol": 1.4, "reaction_entropy_at_298_K_J_mol_K": 4.3, "ωB97M-V_reaction_free_energy_at_1_bar_kJ_mol": {"100 °C": -11.0, "200 °C": -11.5, "300 °C": -12.0, "400 °C": -12.6}, "paths": [{"whole_spin": "singlet", "tries": 80, "path": "The lowest found. A lower one may exist.", "stages": [{"no_barrier": "On the potential the free reactants can fall together into the products' complex with no barrier. ωB97X-D3(BJ) single points at 24 places on that approach, from +2 to -135 kJ/mol over those molecules in their lowest spins, show none over 4 kJ/mol, though one between two of them wouldn't show, and that functional and basis tend to bind more than ωB97M-V does."}], "lowest_complexes_found": [{"what": "the products' complex", "enthalpy_over_the_free_reactants_at_298_K_kJ_mol": {"ωB97M-V": -115.6, "PW6B95-D3(BJ)": -113.9, "PBE0-D3(BJ)": -114.3, "r²SCAN-D4": -113.9, "range": "1.7 kJ/mol, 1% of their mean size", "signs": "agree"}, "entropy_at_298_K_J_mol_K": -172.8, "parting": ["Sn–Cl 2.59 Å, order 0.52", "Zn–C 3.64 Å, order 0.00"], "forming": ["Sn–C 2.19 Å, order 1.01", "Zn–Cl 2.32 Å, order 0.56"], "other_bonds_between_the_two": ["Cl–Zn 2.34 Å, order 0.52"], "charge_on_the_first_reactants_atoms_e": -0.09}, {"what": "the reactants' complex", "enthalpy_over_the_free_reactants_at_298_K_kJ_mol": {"ωB97M-V": -38.3, "PW6B95-D3(BJ)": -40.3, "PBE0-D3(BJ)": -37.7, "r²SCAN-D4": -38.8, "range": "2.6 kJ/mol, 7% of their mean size", "signs": "agree"}, "entropy_at_298_K_J_mol_K": -178.2, "parting": ["Sn–Cl 2.37 Å, order 0.93", "Zn–C 1.98 Å, order 0.93"], "forming": ["Sn–C 3.80 Å, order 0.00", "Zn–Cl 2.92 Å, order 0.11"], "other_bonds_between_the_two": ["Sn–C 3.03 Å, order 0.14"], "charge_on_the_first_reactants_atoms_e": 0.09}]}], "rates": {"no_saddle": "The methods enter only by the reaction's free energy, so their agreement says nothing of the rate's error.", "°C": [100, 200, 300, 400], "log10_rate_constant_cm3_per_molecule_and_s": {"ωB97M-V": [-9.6, -9.6, -9.5, -9.5], "PW6B95-D3(BJ)": [-9.6, -9.6, -9.6, -9.5], "PBE0-D3(BJ)": [-9.6, -9.6, -9.5, -9.5], "r²SCAN-D4": [-9.7, -9.6, -9.6, -9.6], "CCSD(T)": [-9.6, -9.6, -9.5, -9.5], "range": [0.1, 0.0, 0.1, 0.1]}, "ωB97M-V_log10_chance_per_collision": [0.0, 0.0, 0.0, 0.0], "ωB97M-V_limited_at_300_°C_by": "the reactants' meeting, so this is only a ceiling, and the need to line up can make the real rate far lower"}, "run_times": ["search over shapes, conformers and spins, with the learned potential OrbMol-v2, 4 runs (3 to 15 atoms): 10 to 30 s each on 4 vCPUs (AMD EPYC).", "ωB97X-D3(BJ) relaxations and vibrations, and single points in four functionals, in PySCF, 3 runs (3 to 9 atoms): 57 to 321 s each on 4 vCPUs (AMD EPYC).", "ωB97X-D3(BJ) relaxations and vibrations, and single points in four functionals, in PySCF (15 atoms): 303 s on 8 vCPUs (AMD EPYC).", "search for a reaction's path, with the learned potential OrbMol-v2 (18 atoms): 564 s on 16 vCPUs (AMD EPYC).", "ωB97X-D3(BJ) single points along a path, in PySCF (18 atoms): 540 s on 8 vCPUs (AMD EPYC).", "ωB97X-D3(BJ) relaxation of a complex, its vibrations, and single points in four functionals, in PySCF, 2 runs (18 atoms): 1,232 to 1,247 s each on 8 vCPUs (AMD EPYC).", "CCSD(T) in a triple-zeta basis, and MP2 in that and a quadruple-zeta one, in PySCF (3 atoms): 56 s on 4 vCPUs (AMD EPYC).", "CCSD(T) in a triple-zeta basis, and MP2 in that and a quadruple-zeta one, in PySCF (15 atoms): 1,568 s on 16 vCPUs (AMD EPYC).", "CCSD(T) in a triple-zeta basis, and MP2 in that and a quadruple-zeta one, in PySCF, 2 runs (9 atoms): 164 to 350 s each on 8 vCPUs (AMD EPYC)."]}